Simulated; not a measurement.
{"material": "amorphous Si₄₂Al₃₈Y₂₀ oxide", "family": "silicate, aluminate and oxynitride glasses", "design": {"Al": 38, "Mg": 0, "Sr": 0, "La": 0, "Y": 20, "Sc": 0, "Ta": 0, "Ti": 0, "nitrogen": 0}, "nominal_atomic_percent": {"Si": 15.5, "Al": 14.02, "Y": 7.38, "O": 63.1}, "method": "One small cell of this glass, which a learned potential quenched from the melt. r²SCAN in the DFT code relaxed the atoms without spin, in a cell whose volume the potential had set, and HSE06 was run on the result. A gap lies between a cell's highest filled and lowest empty levels at Γ, so tail and defect states count. The formation energy is from the elements' crystals and O₂ and N₂ molecules, with no correction. The quench is many orders of magnitude faster than any real melt's, and the glass has no hydrogen or pores, so a deposited film may be denser or lighter. This composition may crystallise or unmix when it is really melted.", "check_against_measurements": "None of these values has been checked against measurements.", "atoms_in_the_cell": {"Al": 10, "O": 50, "Si": 13, "Y": 6}, "shows_crystalline_order": false, "formation_energy_ev_per_atom": -3.158, "r2scan_gap_ev": 4.605, "hse06_gap_ev": 5.707, "relaxation": {"converged": true, "steps": 7, "energy_change_ev": -0.099, "largest_force_left_ev_per_angstrom": 0.04}, "structure_from_the_learned_potential": {"cubic_cell_side_angstrom": 10.222, "positions_angstrom": {"Al": [[7.58, 3.2, 0.817], [2.834, 8.702, 2.914], [8.737, 9.777, 7.825], [2.995, 2.289, 8.708], [9.117, 2.219, 6.06], [5.954, 8.06, 6.656], [2.224, 3.744, 3.121], [8.209, 9.37, 5.027], [5.201, 2.392, 2.962], [3.427, 6.283, 1.162]], "O": [[7.893, 4.44, 9.799], [1.022, 2.598, 2.84], [9.006, 2.594, 4.395], [7.966, 5.942, 7.668], [2.679, 3.975, 8.386], [10.112, 6.325, 2.694], [10.03, 6.215, 5.97], [8.962, 3.134, 1.785], [6.09, 4.14, 5.187], [1.497, 4.83, 4.375], [2.277, 5.363, 2.158], [5.233, 7.72, 8.3], [3.768, 3.175, 3.359], [0.152, 6.507, 9.516], [6.967, 6.315, 2.271], [4.609, 1.819, 9.192], [1.303, 10.158, 7.361], [2.834, 6.483, 9.786], [3.887, 7.825, 1.789], [2.104, 7.385, 3.998], [5.327, 9.569, 6.05], [3.737, 4.618, 6.035], [6.84, 9.555, 3.932], [6.321, 3.653, 2.177], [8.775, 8.565, 1.875], [4.285, 9.47, 3.57], [4.882, 5.372, 0.903], [8.328, 3.265, 7.272], [4.826, 5.647, 3.533], [8.564, 0.462, 6.261], [1.986, 0.075, 5.051], [5.58, 9.723, 10.191], [9.448, 0.699, 2.672], [5.091, 1.245, 1.669], [5.503, 1.497, 4.509], [7.108, 9.25, 8.062], [5.161, 6.641, 6.007], [2.004, 6.822, 7.475], [1.869, 1.261, 9.511], [9.667, 0.165, 9.123], [7.001, 1.797, 10.216], [9.556, 8.281, 7.309], [7.635, 7.82, 5.863], [3.17, 1.759, 6.92], [5.955, 4.241, 7.999], [1.273, 9.222, 2.303], [9.73, 8.93, 4.321], [7.046, 7.679, 0.066], [1.611, 8.752, 9.409], [0.697, 2.307, 6.337]], "Si": [[7.574, 4.412, 8.181], [1.302, 6.095, 3.334], [4.973, 5.283, 5.125], [5.537, 1.167, 0.13], [5.785, 5.232, 2.248], [5.376, 10.093, 4.544], [8.807, 6.927, 6.711], [1.823, 1.082, 6.269], [1.041, 10.218, 9.013], [9.678, 2.293, 2.942], [1.533, 7.154, 9.057], [6.251, 8.57, 9.246], [9.926, 9.372, 2.692]], "Y": [[5.227, 2.7, 6.484], [1.45, 4.652, 6.569], [1.168, 8.34, 5.853], [8.877, 6.543, 0.922], [6.204, 8.442, 2.018], [4.208, 5.67, 8.158]]}}, "structure_relaxed_by_dft": {"cubic_cell_side_angstrom": 10.222, "positions_angstrom": {"Al": [[7.598, 3.191, 0.814], [2.823, 8.715, 2.9], [8.76, 9.772, 7.851], [3.0, 2.269, 8.69], [9.116, 2.219, 6.047], [5.96, 8.077, 6.676], [2.218, 3.729, 3.133], [8.213, 9.381, 5.026], [5.17, 2.408, 2.96], [3.422, 6.265, 1.171]], "O": [[7.894, 4.43, 9.786], [1.03, 2.566, 2.878], [8.973, 2.543, 4.379], [7.962, 5.93, 7.646], [2.726, 3.962, 8.366], [10.143, 6.345, 2.706], [10.029, 6.216, 5.95], [8.982, 3.18, 1.786], [6.09, 4.151, 5.187], [1.498, 4.825, 4.391], [2.281, 5.353, 2.179], [5.233, 7.743, 8.312], [3.775, 3.212, 3.442], [0.173, 6.523, 9.542], [6.991, 6.282, 2.265], [4.616, 1.792, 9.157], [1.256, 10.169, 7.335], [2.843, 6.475, 9.784], [3.863, 7.818, 1.779], [2.116, 7.391, 4.014], [5.337, 9.586, 6.054], [3.745, 4.641, 6.033], [6.846, 9.556, 3.924], [6.316, 3.64, 2.187], [8.769, 8.562, 1.856], [4.305, 9.453, 3.563], [4.87, 5.348, 0.925], [8.335, 3.266, 7.264], [4.86, 5.701, 3.54], [8.569, 0.456, 6.282], [1.984, 0.089, 5.018], [5.593, 9.719, 0.016], [9.431, 0.701, 2.609], [4.976, 1.301, 1.646], [5.506, 1.491, 4.494], [7.12, 9.257, 8.095], [5.177, 6.644, 6.029], [2.014, 6.811, 7.477], [1.869, 1.259, 9.505], [9.678, 0.151, 9.159], [6.984, 1.787, 0.031], [9.565, 8.265, 7.317], [7.632, 7.834, 5.871], [3.145, 1.753, 6.898], [5.949, 4.229, 7.99], [1.258, 9.207, 2.276], [9.734, 8.962, 4.309], [7.012, 7.638, 0.067], [1.63, 8.756, 9.391], [0.695, 2.325, 6.312]], "Si": [[7.566, 4.402, 8.174], [1.318, 6.095, 3.356], [4.985, 5.308, 5.12], [5.507, 1.172, 0.135], [5.792, 5.216, 2.256], [5.388, 10.092, 4.539], [8.812, 6.925, 6.701], [1.806, 1.081, 6.246], [1.049, 10.218, 9.004], [9.675, 2.282, 2.932], [1.547, 7.158, 9.06], [6.249, 8.577, 9.27], [9.919, 9.382, 2.664]], "Y": [[5.173, 2.733, 6.443], [1.454, 4.653, 6.577], [1.163, 8.358, 5.845], [8.912, 6.532, 0.947], [6.206, 8.394, 2.03], [4.208, 5.668, 8.162]]}}, "run_times": ["a learned potential's quench at 7 K/ps in LAMMPS, 4 melts to a run, 4 runs (401 atoms): 3,963 to 4,895 s each on 4 vCPUs (AMD EPYC).", "a learned potential's quench of 6 small cells in LAMMPS (81 atoms): 227 s on 4 vCPUs (AMD EPYC).", "r²SCAN relaxation, 6 runs (76 to 81 atoms): 28 to 68 s each on 16 vCPUs (AMD EPYC, Intel Xeon).", "r²SCAN single point, 6 runs (76 to 81 atoms): 9 to 11 s each on 16 vCPUs (AMD EPYC).", "HSE06 single point, 6 runs (76 to 81 atoms): 15 to 58 s each on 16 vCPUs (AMD EPYC, Intel Xeon)."]}